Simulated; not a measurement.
{"series": "Thermal ALD from Ir(C2H4)2Cp and CH3OH", "what_changes": "the film or its face", "about": "These values are gathered from the members' own records, and the series may have further members that aren't given here. A pair of members is compared in the methods that have both. The methods disagree on it if two put it in opposite orders, each by more than any stated margin, and it's otherwise too close to tell if one is within that margin. Signs are counted likewise. A percentage is null where the mean size is within the margin. Agreement between methods doesn't show that they're right.", "quantities": [{"quantity": "the lowest temperature at which one dose of the precursor by itself leaves a C atom a nm² in broken ligands, in K", "methods_and_checks": ["Our own mean-field simulations of thermal ALD on one face of the film, every 25 °C from 50 to 650 °C, with rate constants from plane-wave DFT: rev-vdW-DF2's structures and vibrations, and each functional's single points. Doses are 10 Pa of the precursor for 2 s and 100 Pa of each co-reactant for 10 s. optB88-vdW is close kin to rev-vdW-DF2, and RPBE has no dispersion, which can give a molecule a false barrier to landing. The model has only the film's own surface and buries free carbon only where a quantity says so, so it can miss the decomposition that ends a real window. It assumes that by-products never return, so that an uphill cycle can run, that a dose of Si or B limits itself, and that just one layer of a compound film can react in a cycle, and mixes freely. It also assumes that H and a co-reactant's own species don't crowd the precursor's, though in DFT's layers they do. Many windows rest on that, so a note gives rev-vdW-DF2's value with shared crowding where it differs. Each cycle has its own list of steps, whose choice can change a carbon-bearing precursor's growth hundreds of times, and decide whether there is any. A full layer can jam, since a step's products need their whole size in it, which can give a false lack of growth. Growth can be very sensitive to those sizes: making one residue 7% smaller cut one cycle's a hundredfold, and giving fragments that differ only in H their own sizes, in place of one, moved some onsets by over 200 K, in several functionals alike. Growth counts as the film's where it's near its composition, the precursor doesn't go on depositing with its residues, and no one foreign solid stays favoured, with over one atom a nm² of its foreign elements on the face, through all the doses (in unlimited growth, the precursor's) of the last cycle, or of most of the last ones where they swing. One usually is after some dose, so a real film may be impure. Growth doesn't count as self-limited where a longer dose of the precursor, or of a co-reactant with Al or Zn, was found to raise the deposit steeply, to several layers. All four functionals put every checked deposition from a halide, a carbonyl or RuO4 too far uphill, by about half of its enthalpy's mean size, so a lack of growth, or etching, may be false even where they agree. This model missed our pass mark against published processes (70% of each outcome right, and temperatures within 50 K, better than guessing their median and 75% in order). So did an earlier version, whose cases guided its changes. It ran at its own doses, on flat faces, and is fitted to no case, but wasn't built blind to any. Growth counted, self-limited or not, at any temperature that the paper tried, unless one foreign solid stayed favoured. The figures are rev-vdW-DF2's. Its new cases are too few for a pass. Of 6 processes that grew the metal, it grew it in 3, but all of those are just old cases with one more dose. In 6 that grew an oxide or a nitride, it grew no metal, but nothing else either. For 7 precursors, its temperatures of decomposition were a mean 219 K from the published ones (42% of the absolute temperature; +162 K with its sign), or 120 K (23%; +40 K) if their carbon can become graphite, against 85 K for guessing their median. Many of the published ones are only upper bounds, and one is disputed. On the old cases, which are no test of the changes, it grew the metal in 19 of the 24 that did (RPBE in 4, and rev-vdW-DF2 in 2 if every adsorbate crowds every other), and wrongly in 3 of the 11 that didn't. It was off by 78 K (16%; +58 K) in 18 lowest reported temperatures of growth, against 47 K for guessing, and by 267 K (50%; +255 K) in 8 of decomposition, or 126 K (24%; +37 K) with graphite, against 86 K. Temperatures outside 50 to 650 °C count as those ends, and without graphite 9 of the 15 precursors didn't decompose below 650 °C. Most of the processes that grew the metal burn the ligands of Ru, Rh or Ir, and none confirms the model's growth from a chloride, or of a silicide or an aluminide. The model also missed our pass mark on published processes for Co, Cu, Ni, Pt, W and four nitrides, with no silicide or aluminide among them. They were listed beforehand, but the model was then changed after runs on closely related cycles, and a few weren't calculated. In rev-vdW-DF2 it grew the metal in 13 of 15 that did (7 if every adsorbate crowds every other, and 4 in RPBE), though two of those were only a Cu precursor's own decomposition. The count stayed at 13 until more of nitrogen's steps were added, which made it 14, but that came after these results had been seen, so the gain is no test. It grew the metal in just 2 of 12 more that had been set aside as poorer tests. It grew a conducting nitride in 2 of 10 that did, and only from 450 °C. Of 28 that gave an oxide, another nitride or nothing, it wrongly grew the conductor in 11 (4 with that crowding), and nothing in 14. With O₂ or O₃ as the only co-reactant, all 12 processes of Co, Cu, Ni and W really gave oxides, but it gave the metal in 7. It was off by a mean 122 K (23% of the absolute temperature; +89 K with its sign) in 11 lowest reported temperatures of growth, most of all on the nitrides, against 79 K for guessing their median. In 11 temperatures of decomposition, many only bounds and none on Cu or Ni, it was off by 264 K (51%; +264 K), or 135 K (26%; +84 K) with graphite, against 66 K. Those figures count as 650 °C the 2 that didn't grow below that, and the 7 that didn't decompose (1 with graphite)."], "members": [{"member": "Ir(100)", "note": "None up to 923 K in RPBE. Perhaps lower in rev-vdW-DF2, r²SCAN+rVV10 and optB88-vdW. The precursor's carbon has no sink in the model's main runs, so any that stays shuts the face, and limits the growth by assumption. A lack of deposition by the precursor alone, or a window's upper end, is therefore no sign that it's stable. In the other limit, if its carbon can also become graphite with no barrier, which may be too easy, the precursor alone first goes on depositing at 250 °C in rev-vdW-DF2. Only bare C atoms and chains become graphite, so any other fragments can jam the face, and delay that by over 100 K.", "rev-vdW-DF2": 323.0, "r²SCAN+rVV10": 323.0, "optB88-vdW": 323.0}, {"member": "Ir(111)", "note": "None up to 923 K in RPBE. Perhaps lower in rev-vdW-DF2, r²SCAN+rVV10 and optB88-vdW. The precursor's carbon has no sink in the model's main runs, so any that stays shuts the face, and limits the growth by assumption. A lack of deposition by the precursor alone, or a window's upper end, is therefore no sign that it's stable. In the other limit, if its carbon can also become graphite with no barrier, which may be too easy, the precursor alone first goes on depositing at 400 °C in rev-vdW-DF2. Only bare C atoms and chains become graphite, so any other fragments can jam the face, and delay that by over 100 K.", "rev-vdW-DF2": 323.0, "r²SCAN+rVV10": 323.0, "optB88-vdW": 323.0}, {"member": "Ir(211)", "note": "Perhaps lower in rev-vdW-DF2, r²SCAN+rVV10, optB88-vdW and RPBE. In the model all sites are alike, and each fragment and top has the best place that was found, so on this face every site can act as the step's edge, and the terraces have no paths of their own. As the precursor lands, a ligand already lets go of much of its hold on the metal, so its binding includes that, and its first barriers aren't those of the whole molecule. Whether a search finds such a form is partly chance, and can make similar precursors' binding differ by over 2 eV. The precursor's carbon has no sink in the model's main runs, so any that stays shuts the face, and limits the growth by assumption. A lack of deposition by the precursor alone, or a window's upper end, is therefore no sign that it's stable. In the other limit, if its carbon can also become graphite with no barrier, which may be too easy, the precursor alone first goes on depositing at 400 °C in rev-vdW-DF2. Only bare C atoms and chains become graphite, so any other fragments can jam the face, and delay that by over 100 K.", "rev-vdW-DF2": 323.0, "r²SCAN+rVV10": 323.0, "optB88-vdW": 323.0, "RPBE": 323.0}], "agreement": {"margin": 25.0, "all methods but RPBE": {"on_each_member's_sign": {"agree": 3, "disagree": 0}, "on_each_pair's_order": {"agree": 0, "disagree": 0, "too_close_to_tell": 3}}, "all methods": {"on_each_member's_sign": {"agree": 3, "disagree": 0}, "on_each_pair's_order": {"agree": 0, "disagree": 0, "too_close_to_tell": 3}}, "r²SCAN+rVV10 against rev-vdW-DF2": {"on_each_member's_sign": {"agree": 3, "disagree": 0}, "on_each_pair's_order": {"agree": 0, "disagree": 0, "too_close_to_tell": 3}, "mean_difference": 0.0, "mean_absolute_difference_as_percent_of_the_mean_size": 0.0, "mean_absolute_difference_in_changes_between_members_as_percent_of_their_mean_size": null}, "optB88-vdW against rev-vdW-DF2": {"on_each_member's_sign": {"agree": 3, "disagree": 0}, "on_each_pair's_order": {"agree": 0, "disagree": 0, "too_close_to_tell": 3}, "mean_difference": 0.0, "mean_absolute_difference_as_percent_of_the_mean_size": 0.0, "mean_absolute_difference_in_changes_between_members_as_percent_of_their_mean_size": null}}}, {"quantity": "the lowest temperature at which the precursor by itself goes on depositing if its carbon can also become graphite with no barrier, in K", "methods_and_checks": ["Our own mean-field simulations of thermal ALD on one face of the film, every 25 °C from 50 to 650 °C, with rate constants from plane-wave DFT: rev-vdW-DF2's structures and vibrations, and each functional's single points. Doses are 10 Pa of the precursor for 2 s and 100 Pa of each co-reactant for 10 s. optB88-vdW is close kin to rev-vdW-DF2, and RPBE has no dispersion, which can give a molecule a false barrier to landing. The model has only the film's own surface and buries free carbon only where a quantity says so, so it can miss the decomposition that ends a real window. It assumes that by-products never return, so that an uphill cycle can run, that a dose of Si or B limits itself, and that just one layer of a compound film can react in a cycle, and mixes freely. It also assumes that H and a co-reactant's own species don't crowd the precursor's, though in DFT's layers they do. Many windows rest on that, so a note gives rev-vdW-DF2's value with shared crowding where it differs. Each cycle has its own list of steps, whose choice can change a carbon-bearing precursor's growth hundreds of times, and decide whether there is any. A full layer can jam, since a step's products need their whole size in it, which can give a false lack of growth. Growth can be very sensitive to those sizes: making one residue 7% smaller cut one cycle's a hundredfold, and giving fragments that differ only in H their own sizes, in place of one, moved some onsets by over 200 K, in several functionals alike. Growth counts as the film's where it's near its composition, the precursor doesn't go on depositing with its residues, and no one foreign solid stays favoured, with over one atom a nm² of its foreign elements on the face, through all the doses (in unlimited growth, the precursor's) of the last cycle, or of most of the last ones where they swing. One usually is after some dose, so a real film may be impure. Growth doesn't count as self-limited where a longer dose of the precursor, or of a co-reactant with Al or Zn, was found to raise the deposit steeply, to several layers. All four functionals put every checked deposition from a halide, a carbonyl or RuO4 too far uphill, by about half of its enthalpy's mean size, so a lack of growth, or etching, may be false even where they agree. This model missed our pass mark against published processes (70% of each outcome right, and temperatures within 50 K, better than guessing their median and 75% in order). So did an earlier version, whose cases guided its changes. It ran at its own doses, on flat faces, and is fitted to no case, but wasn't built blind to any. Growth counted, self-limited or not, at any temperature that the paper tried, unless one foreign solid stayed favoured. The figures are rev-vdW-DF2's. Its new cases are too few for a pass. Of 6 processes that grew the metal, it grew it in 3, but all of those are just old cases with one more dose. In 6 that grew an oxide or a nitride, it grew no metal, but nothing else either. For 7 precursors, its temperatures of decomposition were a mean 219 K from the published ones (42% of the absolute temperature; +162 K with its sign), or 120 K (23%; +40 K) if their carbon can become graphite, against 85 K for guessing their median. Many of the published ones are only upper bounds, and one is disputed. On the old cases, which are no test of the changes, it grew the metal in 19 of the 24 that did (RPBE in 4, and rev-vdW-DF2 in 2 if every adsorbate crowds every other), and wrongly in 3 of the 11 that didn't. It was off by 78 K (16%; +58 K) in 18 lowest reported temperatures of growth, against 47 K for guessing, and by 267 K (50%; +255 K) in 8 of decomposition, or 126 K (24%; +37 K) with graphite, against 86 K. Temperatures outside 50 to 650 °C count as those ends, and without graphite 9 of the 15 precursors didn't decompose below 650 °C. Most of the processes that grew the metal burn the ligands of Ru, Rh or Ir, and none confirms the model's growth from a chloride, or of a silicide or an aluminide. The model also missed our pass mark on published processes for Co, Cu, Ni, Pt, W and four nitrides, with no silicide or aluminide among them. They were listed beforehand, but the model was then changed after runs on closely related cycles, and a few weren't calculated. In rev-vdW-DF2 it grew the metal in 13 of 15 that did (7 if every adsorbate crowds every other, and 4 in RPBE), though two of those were only a Cu precursor's own decomposition. The count stayed at 13 until more of nitrogen's steps were added, which made it 14, but that came after these results had been seen, so the gain is no test. It grew the metal in just 2 of 12 more that had been set aside as poorer tests. It grew a conducting nitride in 2 of 10 that did, and only from 450 °C. Of 28 that gave an oxide, another nitride or nothing, it wrongly grew the conductor in 11 (4 with that crowding), and nothing in 14. With O₂ or O₃ as the only co-reactant, all 12 processes of Co, Cu, Ni and W really gave oxides, but it gave the metal in 7. It was off by a mean 122 K (23% of the absolute temperature; +89 K with its sign) in 11 lowest reported temperatures of growth, most of all on the nitrides, against 79 K for guessing their median. In 11 temperatures of decomposition, many only bounds and none on Cu or Ni, it was off by 264 K (51%; +264 K), or 135 K (26%; +84 K) with graphite, against 66 K. Those figures count as 650 °C the 2 that didn't grow below that, and the 7 that didn't decompose (1 with graphite)."], "members": [{"member": "Ir(100)", "note": "No temperature can be given in RPBE. With shared crowding, 573 K. The precursor's carbon has no sink in the model's main runs, so any that stays shuts the face, and limits the growth by assumption. A lack of deposition by the precursor alone, or a window's upper end, is therefore no sign that it's stable. In the other limit, if its carbon can also become graphite with no barrier, which may be too easy, the precursor alone first goes on depositing at 250 °C in rev-vdW-DF2. Only bare C atoms and chains become graphite, so any other fragments can jam the face, and delay that by over 100 K.", "rev-vdW-DF2": 523.0, "r²SCAN+rVV10": 573.0, "optB88-vdW": 523.0}, {"member": "Ir(111)", "note": "No temperature can be given in RPBE. The precursor's carbon has no sink in the model's main runs, so any that stays shuts the face, and limits the growth by assumption. A lack of deposition by the precursor alone, or a window's upper end, is therefore no sign that it's stable. In the other limit, if its carbon can also become graphite with no barrier, which may be too easy, the precursor alone first goes on depositing at 400 °C in rev-vdW-DF2. Only bare C atoms and chains become graphite, so any other fragments can jam the face, and delay that by over 100 K.", "rev-vdW-DF2": 673.0, "r²SCAN+rVV10": 698.0, "optB88-vdW": 673.0}, {"member": "Ir(211)", "note": "Perhaps lower in r²SCAN+rVV10. In the model all sites are alike, and each fragment and top has the best place that was found, so on this face every site can act as the step's edge, and the terraces have no paths of their own. As the precursor lands, a ligand already lets go of much of its hold on the metal, so its binding includes that, and its first barriers aren't those of the whole molecule. Whether a search finds such a form is partly chance, and can make similar precursors' binding differ by over 2 eV. The precursor's carbon has no sink in the model's main runs, so any that stays shuts the face, and limits the growth by assumption. A lack of deposition by the precursor alone, or a window's upper end, is therefore no sign that it's stable. In the other limit, if its carbon can also become graphite with no barrier, which may be too easy, the precursor alone first goes on depositing at 400 °C in rev-vdW-DF2. Only bare C atoms and chains become graphite, so any other fragments can jam the face, and delay that by over 100 K.", "rev-vdW-DF2": 673.0, "r²SCAN+rVV10": 323.0, "optB88-vdW": 673.0, "RPBE": 623.0}], "agreement": {"margin": 25.0, "all methods but RPBE": {"on_each_member's_sign": {"agree": 3, "disagree": 0}, "on_each_pair's_order": {"agree": 1, "disagree": 1, "too_close_to_tell": 1}}, "all methods": {"on_each_member's_sign": {"agree": 3, "disagree": 0}, "on_each_pair's_order": {"agree": 1, "disagree": 1, "too_close_to_tell": 1}}, "r²SCAN+rVV10 against rev-vdW-DF2": {"on_each_member's_sign": {"agree": 3, "disagree": 0}, "on_each_pair's_order": {"agree": 1, "disagree": 1, "too_close_to_tell": 1}, "mean_difference": -91.7, "mean_absolute_difference_as_percent_of_the_mean_size": 22.7, "mean_absolute_difference_in_changes_between_members_as_percent_of_their_mean_size": 266.7}, "optB88-vdW against rev-vdW-DF2": {"on_each_member's_sign": {"agree": 3, "disagree": 0}, "on_each_pair's_order": {"agree": 2, "disagree": 0, "too_close_to_tell": 1}, "mean_difference": 0.0, "mean_absolute_difference_as_percent_of_the_mean_size": 0.0, "mean_absolute_difference_in_changes_between_members_as_percent_of_their_mean_size": 0.0}}}, {"quantity": "the width of the film's window of self-limited growth up to 400 °C, in K (25 for each temperature in it)", "methods_and_checks": ["Our own mean-field simulations of thermal ALD on one face of the film, every 25 °C from 50 to 650 °C, with rate constants from plane-wave DFT: rev-vdW-DF2's structures and vibrations, and each functional's single points. Doses are 10 Pa of the precursor for 2 s and 100 Pa of each co-reactant for 10 s. optB88-vdW is close kin to rev-vdW-DF2, and RPBE has no dispersion, which can give a molecule a false barrier to landing. The model has only the film's own surface and buries free carbon only where a quantity says so, so it can miss the decomposition that ends a real window. It assumes that by-products never return, so that an uphill cycle can run, that a dose of Si or B limits itself, and that just one layer of a compound film can react in a cycle, and mixes freely. It also assumes that H and a co-reactant's own species don't crowd the precursor's, though in DFT's layers they do. Many windows rest on that, so a note gives rev-vdW-DF2's value with shared crowding where it differs. Each cycle has its own list of steps, whose choice can change a carbon-bearing precursor's growth hundreds of times, and decide whether there is any. A full layer can jam, since a step's products need their whole size in it, which can give a false lack of growth. Growth can be very sensitive to those sizes: making one residue 7% smaller cut one cycle's a hundredfold, and giving fragments that differ only in H their own sizes, in place of one, moved some onsets by over 200 K, in several functionals alike. Growth counts as the film's where it's near its composition, the precursor doesn't go on depositing with its residues, and no one foreign solid stays favoured, with over one atom a nm² of its foreign elements on the face, through all the doses (in unlimited growth, the precursor's) of the last cycle, or of most of the last ones where they swing. One usually is after some dose, so a real film may be impure. Growth doesn't count as self-limited where a longer dose of the precursor, or of a co-reactant with Al or Zn, was found to raise the deposit steeply, to several layers. All four functionals put every checked deposition from a halide, a carbonyl or RuO4 too far uphill, by about half of its enthalpy's mean size, so a lack of growth, or etching, may be false even where they agree. This model missed our pass mark against published processes (70% of each outcome right, and temperatures within 50 K, better than guessing their median and 75% in order). So did an earlier version, whose cases guided its changes. It ran at its own doses, on flat faces, and is fitted to no case, but wasn't built blind to any. Growth counted, self-limited or not, at any temperature that the paper tried, unless one foreign solid stayed favoured. The figures are rev-vdW-DF2's. Its new cases are too few for a pass. Of 6 processes that grew the metal, it grew it in 3, but all of those are just old cases with one more dose. In 6 that grew an oxide or a nitride, it grew no metal, but nothing else either. For 7 precursors, its temperatures of decomposition were a mean 219 K from the published ones (42% of the absolute temperature; +162 K with its sign), or 120 K (23%; +40 K) if their carbon can become graphite, against 85 K for guessing their median. Many of the published ones are only upper bounds, and one is disputed. On the old cases, which are no test of the changes, it grew the metal in 19 of the 24 that did (RPBE in 4, and rev-vdW-DF2 in 2 if every adsorbate crowds every other), and wrongly in 3 of the 11 that didn't. It was off by 78 K (16%; +58 K) in 18 lowest reported temperatures of growth, against 47 K for guessing, and by 267 K (50%; +255 K) in 8 of decomposition, or 126 K (24%; +37 K) with graphite, against 86 K. Temperatures outside 50 to 650 °C count as those ends, and without graphite 9 of the 15 precursors didn't decompose below 650 °C. Most of the processes that grew the metal burn the ligands of Ru, Rh or Ir, and none confirms the model's growth from a chloride, or of a silicide or an aluminide. The model also missed our pass mark on published processes for Co, Cu, Ni, Pt, W and four nitrides, with no silicide or aluminide among them. They were listed beforehand, but the model was then changed after runs on closely related cycles, and a few weren't calculated. In rev-vdW-DF2 it grew the metal in 13 of 15 that did (7 if every adsorbate crowds every other, and 4 in RPBE), though two of those were only a Cu precursor's own decomposition. The count stayed at 13 until more of nitrogen's steps were added, which made it 14, but that came after these results had been seen, so the gain is no test. It grew the metal in just 2 of 12 more that had been set aside as poorer tests. It grew a conducting nitride in 2 of 10 that did, and only from 450 °C. Of 28 that gave an oxide, another nitride or nothing, it wrongly grew the conductor in 11 (4 with that crowding), and nothing in 14. With O₂ or O₃ as the only co-reactant, all 12 processes of Co, Cu, Ni and W really gave oxides, but it gave the metal in 7. It was off by a mean 122 K (23% of the absolute temperature; +89 K with its sign) in 11 lowest reported temperatures of growth, most of all on the nitrides, against 79 K for guessing their median. In 11 temperatures of decomposition, many only bounds and none on Cu or Ni, it was off by 264 K (51%; +264 K), or 135 K (26%; +84 K) with graphite, against 66 K. Those figures count as 650 °C the 2 that didn't grow below that, and the 7 that didn't decompose (1 with graphite)."], "members": [{"member": "Ir(100)", "note": "The precursor's carbon has no sink in the model's main runs, so any that stays shuts the face, and limits the growth by assumption. A lack of deposition by the precursor alone, or a window's upper end, is therefore no sign that it's stable. In the other limit, if its carbon can also become graphite with no barrier, which may be too easy, the precursor alone first goes on depositing at 250 °C in rev-vdW-DF2. Only bare C atoms and chains become graphite, so any other fragments can jam the face, and delay that by over 100 K.", "rev-vdW-DF2": 0.0, "r²SCAN+rVV10": 0.0, "optB88-vdW": 0.0, "RPBE": 0.0}, {"member": "Ir(111)", "note": "The precursor's carbon has no sink in the model's main runs, so any that stays shuts the face, and limits the growth by assumption. A lack of deposition by the precursor alone, or a window's upper end, is therefore no sign that it's stable. In the other limit, if its carbon can also become graphite with no barrier, which may be too easy, the precursor alone first goes on depositing at 400 °C in rev-vdW-DF2. Only bare C atoms and chains become graphite, so any other fragments can jam the face, and delay that by over 100 K.", "rev-vdW-DF2": 0.0, "r²SCAN+rVV10": 0.0, "optB88-vdW": 0.0, "RPBE": 0.0}, {"member": "Ir(211)", "note": "In the model all sites are alike, and each fragment and top has the best place that was found, so on this face every site can act as the step's edge, and the terraces have no paths of their own. As the precursor lands, a ligand already lets go of much of its hold on the metal, so its binding includes that, and its first barriers aren't those of the whole molecule. Whether a search finds such a form is partly chance, and can make similar precursors' binding differ by over 2 eV. The precursor's carbon has no sink in the model's main runs, so any that stays shuts the face, and limits the growth by assumption. A lack of deposition by the precursor alone, or a window's upper end, is therefore no sign that it's stable. In the other limit, if its carbon can also become graphite with no barrier, which may be too easy, the precursor alone first goes on depositing at 400 °C in rev-vdW-DF2. Only bare C atoms and chains become graphite, so any other fragments can jam the face, and delay that by over 100 K.", "rev-vdW-DF2": 0.0, "r²SCAN+rVV10": 0.0, "optB88-vdW": 0.0, "RPBE": 0.0}], "agreement": {"margin": 25.0, "all methods but RPBE": {"on_each_member's_sign": {"agree": 0, "disagree": 0, "too_close_to_tell": 3}, "on_each_pair's_order": {"agree": 0, "disagree": 0, "too_close_to_tell": 3}}, "all methods": {"on_each_member's_sign": {"agree": 0, "disagree": 0, "too_close_to_tell": 3}, "on_each_pair's_order": {"agree": 0, "disagree": 0, "too_close_to_tell": 3}}, "r²SCAN+rVV10 against rev-vdW-DF2": {"on_each_member's_sign": {"agree": 0, "disagree": 0, "too_close_to_tell": 3}, "on_each_pair's_order": {"agree": 0, "disagree": 0, "too_close_to_tell": 3}, "mean_difference": 0.0, "mean_absolute_difference_as_percent_of_the_mean_size": null, "mean_absolute_difference_in_changes_between_members_as_percent_of_their_mean_size": null}, "optB88-vdW against rev-vdW-DF2": {"on_each_member's_sign": {"agree": 0, "disagree": 0, "too_close_to_tell": 3}, "on_each_pair's_order": {"agree": 0, "disagree": 0, "too_close_to_tell": 3}, "mean_difference": 0.0, "mean_absolute_difference_as_percent_of_the_mean_size": null, "mean_absolute_difference_in_changes_between_members_as_percent_of_their_mean_size": null}, "RPBE against rev-vdW-DF2": {"on_each_member's_sign": {"agree": 0, "disagree": 0, "too_close_to_tell": 3}, "on_each_pair's_order": {"agree": 0, "disagree": 0, "too_close_to_tell": 3}, "mean_difference": 0.0, "mean_absolute_difference_as_percent_of_the_mean_size": null, "mean_absolute_difference_in_changes_between_members_as_percent_of_their_mean_size": null}}}]}